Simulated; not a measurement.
{"reaction": "SiCl(CH3)3 + Si(CH3)(OSiH3)3 → Si(CH3)4 + SiCl(OSiH3)3", "site": "Si(CH3)(OSiH3)3 stands for a methyl. The surface is a low-k SiOCH.", "what": "Exchange. It breaks Si–Cl and Si–C, and makes Si–C and Si–Cl.", "about": "In area-selective deposition, unwanted growth often starts at a few sites or flaws of the surface that should stay bare. This is one first reaction at such a site, of a precursor, a fragment of one, an inhibitor, a co-reactant or a by-product. The second reactant is a small molecule that stands for one site of a surface, and its other groups only cap the bonds that would go on into the solid. It's free in the gas, so it lacks the solid's stiffness, crowding and neighbouring sites, and a cap that bends round and binds can set a value or a trend. Each molecule is taken as a monomer, though some dimerise, as many of Al's do. The entropies and rates are those of two free molecules, so they don't give a chance of sticking to a surface. The reaction was listed by rule, so the same pair may react faster in another way, and its molecules may never have been made. A complex may be held by a cap, and needn't be the lowest. Formulas show which atoms were joined at the start, and no multiple bonds.", "method": {"program": "PySCF 2.15.1, in Gaussian basis sets with density fitting. Elements beyond Kr have scalar-relativistic core potentials, and lighter ones no relativity.", "search": "The learned potential OrbMol-v2 searched each molecule's shapes, conformers and spins. It sought the path from random guesses with the bonds half made, and by drawing the free molecules together, and followed each saddle down on both sides. Isomers of one complex are taken to interconvert freely.", "structures": "The lowest few forms of each molecule and the lowest path's saddles were relaxed in ωB97X-D3(BJ), in def2-TZVP with def2-SVP on C and H. So were that path's intermediates, and the reactants' complex and the deepest one where the potential binds them by over 34 kJ/mol, in one whole spin. That functional also gave the harmonic vibrations (by finite differences), the dipoles, the Mayer bond orders and the Hirshfeld charges, whose free atoms are spherical, spin-restricted Hartree–Fock ones.", "energies": "Single points on those structures in def2-TZVPD, with no counterpoise correction. ωB97M-V is the main method, and each molecule has the spin that is lowest in it. Open shells are unrestricted, and so is a singlet saddle, pair's complex or molecule with a partly filled d shell, where ωB97X-D3(BJ) finds that lower. Those states were tested for stability only in that functional, from which the others start. The d⁰ molecules of Cr, Ru and Os were tested too, unless a doubt says otherwise, but are taken as open shells only where all four functionals prefer that by 8 kJ/mol or more, since exact exchange favours it. Other singlet molecules are restricted and untested. r²SCAN has no exact exchange, and usually puts barriers too low. Spin–orbit coupling is left out, but for the levels of free O, OH and halogen atoms, which are from separate first-order PBE0 runs in our DFT code.", "CCSD(T)": "On restricted Hartree–Fock orbitals with a frozen core, in def2-TZVPP, plus MP2's change on going to def2-QZVPP. It isn't extrapolated to a complete basis. Transition metals' outer s and p shells, and the d shells of Ga to Br and In to I, are correlated in these valence bases with no counterpoise correction, which overbinds their saddles and complexes (by up to 26 kJ/mol, or 39%, in a few tests in MP2).", "thermal_terms": "Ideal gases at 1 bar, of rigid rotors with unscaled harmonic vibrations, each in one conformer. The entropy of modes under about 100 cm⁻¹ is damped by Grimme's formula. All the methods share these terms.", "rates": "Transition-state theory from the free reactants over each saddle, with Eckart's tunnelling. That is in series with their meeting, as hard spheres 5 Å across, and with the products' parting, by detailed balance with such a meeting (or for a single product, with its falling apart at kT/h). They're forward rates, in the limit of high pressure, with any complex in a steady state. An error of 10 kJ/mol changes one eightfold at 300 °C. The shared entropies' error can be tenfold too, and isn't in the spread."}, "known_errors": ["Against measurements on small molecules, ωB97M-V missed three of our five marks. Its reaction enthalpies are off by 7 kJ/mol on average (8%) in 27 cases with no transition metal, which passed, and by 20 (24%) in 14 with one, which missed. Its 16 rates of abstraction are off threefold on average, which passed. Its 12 other rates are off twentyfold, and their changes between like cases by 106%, which missed. The worst are its only two of transition metals: Ti(NMe2)4 with NH3 is ten million times too slow, for no known reason, and Fe(CO)4 with H2, which changes spin, 20,000 times too fast. Its 20 activation energies are off by 7 kJ/mol (42%), which missed. In that order CCSD(T), which lacks that Ti case, is off by 6%, 16%, elevenfold, eightfold and 21%. Four more cases have no calculated rate. Nearly all the rates are of silanes and germanes, and none is of Mo, W, Ru, Rh or Ir, nor of an exchange between centres, a silylation, an addition to an oxo or a transfer of O.", "In 47 random cases with a rate, most of them small, a separate search from other random starts gave one over ten times higher in 1 (2%), by 300,000 times, and over ten times lower in 2.", "DFT refines only the potential's lowest saddle for a stage, unless that fails. ", "No site's model was checked against a measurement on a surface. So a small difference between two sites may be chance."], "molecules": {"SiCl(CH3)3": {"spin": "singlet", "reacting_bonds": ["Si–Cl 2.08 Å, order 1.09"], "charges_e": ["Si +0.39"], "dipole_D": 2.32, "symmetry_number": 3}, "Si(CH3)(OSiH3)3": {"spin": "singlet", "reacting_bonds": ["Si–C 1.84 Å, order 1.22"], "charges_e": ["Si +0.57"], "dipole_D": 0.15, "symmetry_number": 3}, "Si(CH3)4": {"spin": "singlet", "reacting_bonds": ["Si–C 1.88 Å, order 1.12"], "charges_e": ["Si +0.39"], "dipole_D": 0.0, "symmetry_number": 12}, "SiCl(OSiH3)3": {"spin": "singlet", "reacting_bonds": ["Si–Cl 2.06 Å, order 1.12"], "charges_e": ["Si +0.57"], "dipole_D": 0.12, "symmetry_number": 3}}, "reaction_enthalpy_at_298_K_kJ_mol": {"ωB97M-V": 23.0, "PW6B95-D3(BJ)": 25.2, "PBE0-D3(BJ)": 23.1, "r²SCAN-D4": 21.4, "CCSD(T)": 18.9, "range": "6.3 kJ/mol, 28% of their mean size", "signs": "agree"}, "of_which_zero_point_kJ_mol": -2.0, "reaction_entropy_at_298_K_J_mol_K": 1.9, "ωB97M-V_reaction_free_energy_at_1_bar_kJ_mol": {"100 °C": 22.8, "200 °C": 23.5, "300 °C": 24.4, "400 °C": 25.3}, "paths": [{"whole_spin": "singlet", "tries": 372, "path": "The lowest that one search found. A lower one may exist.", "another_search": "Those tries were in two searches, of which the other gave a path that DFT didn't confirm whole.", "stages": [{"imaginary_mode_cm-1": "184i", "enthalpy_over_the_free_reactants_at_298_K_kJ_mol": {"ωB97M-V": 217.7, "PW6B95-D3(BJ)": 215.8, "PBE0-D3(BJ)": 213.1, "r²SCAN-D4": 215.4, "range": "4.6 kJ/mol, 2% of their mean size", "signs": "agree"}, "of_which_zero_point_kJ_mol": 4.1, "entropy_at_298_K_J_mol_K": -189.5, "parting": ["Si–Cl 2.75 Å, order 0.35", "Si–C 1.88 Å, order 1.00"], "forming": ["Si–C 2.36 Å, order 0.43", "Si–Cl 3.46 Å, order 0.08"], "other_bonds_between_the_two": ["Si–H 1.88 Å, order 0.19", "Cl–H 2.02 Å, order 0.17"], "charge_on_the_first_reactants_atoms_e": -0.01, "structure_Å": "C 0.00 0.00 0.00; H -0.71 -0.43 -0.72; H 0.79 -0.74 0.19; H -0.56 0.22 0.92; Si 0.74 1.55 -0.69; C 2.35 1.02 -1.51; H 3.01 0.68 -0.69; H 2.86 1.83 -2.04; H 2.22 0.17 -2.20; C 1.11 3.09 0.26; H 2.18 3.14 0.50; H 0.84 3.97 -0.33; H 0.51 3.12 1.18; Cl -1.84 2.43 -0.35; C 0.00 2.12 -2.86; H -0.60 2.05 -1.90; H 0.84 2.83 -2.85; H 0.26 1.17 -3.33; Si -1.43 2.98 -3.74; O -0.97 3.17 -5.29; Si -1.13 4.41 -6.37; H -0.87 3.87 -7.72; H -0.15 5.48 -6.06; H -2.50 4.97 -6.31; O -1.64 4.44 -3.10; Si -2.59 5.25 -2.00; H -3.81 4.48 -1.68; H -2.98 6.52 -2.67; H -1.80 5.57 -0.80; O -2.75 2.06 -3.68; Si -3.63 0.97 -2.82; H -4.50 1.64 -1.83; H -4.49 0.27 -3.81; H -2.74 -0.03 -2.19"}, {"imaginary_mode_cm-1": "176i", "enthalpy_over_the_free_reactants_at_298_K_kJ_mol": {"ωB97M-V": 221.4, "PW6B95-D3(BJ)": 217.3, "PBE0-D3(BJ)": 211.9, "r²SCAN-D4": 214.6, "range": "9.5 kJ/mol, 4% of their mean size", "signs": "agree"}, "of_which_zero_point_kJ_mol": 2.8, "entropy_at_298_K_J_mol_K": -188.5, "parting": ["Si–Cl 3.84 Å, order 0.02", "Si–C 2.23 Å, order 0.51"], "forming": ["Si–C 1.92 Å, order 0.93", "Si–Cl 2.55 Å, order 0.52"], "other_bonds_between_the_two": ["Cl–H 2.03 Å, order 0.12"], "charge_on_the_first_reactants_atoms_e": -0.03, "structure_Å": "C 0.00 0.00 0.00; H -0.29 -0.94 0.49; H -0.78 0.24 -0.74; H 0.01 0.80 0.76; Si 1.67 -0.16 -0.80; C 1.66 -1.41 -2.19; H 0.90 -1.16 -2.95; H 2.64 -1.46 -2.69; H 1.43 -2.41 -1.79; C 3.02 -0.52 0.44; H 4.01 -0.55 -0.04; H 2.84 -1.49 0.93; H 3.04 0.27 1.21; Cl 1.83 3.21 1.04; C 2.07 1.54 -1.61; H 2.11 2.03 -0.59; H 3.02 1.48 -2.15; H 1.21 1.77 -2.25; Si 2.17 3.76 -1.43; O 3.57 4.38 -0.92; Si 4.38 4.80 0.47; H 4.86 3.61 1.19; H 5.56 5.55 -0.03; H 3.58 5.70 1.33; O 0.70 4.40 -1.35; Si -0.52 4.71 -0.27; H -1.12 3.45 0.22; H -0.07 5.58 0.84; H -1.53 5.44 -1.07; O 2.43 3.78 -3.05; Si 3.82 4.04 -3.88; H 3.52 3.84 -5.32; H 4.34 5.41 -3.67; H 4.86 3.05 -3.47"}], "lowest_complexes_found": [{"what": "an intermediate that of the reacting bonds has only the old Si–C and the new Si–C", "enthalpy_over_the_free_reactants_at_298_K_kJ_mol": {"ωB97M-V": 190.4, "PW6B95-D3(BJ)": 189.8, "PBE0-D3(BJ)": 177.8, "r²SCAN-D4": 179.4, "range": "12.6 kJ/mol, 7% of their mean size", "signs": "agree"}, "entropy_at_298_K_J_mol_K": -181.7, "parting": ["Si–Cl 3.42 Å, order 0.06", "Si–C 1.92 Å, order 0.89"], "forming": ["Si–C 1.98 Å, order 0.81", "Si–Cl 3.17 Å, order 0.13"], "other_bonds_between_the_two": ["Cl–H 1.78 Å, order 0.37"], "charge_on_the_first_reactants_atoms_e": -0.06}]}], "rates": {"°C": [100, 200, 300, 400], "log10_rate_constant_cm3_per_molecule_and_s": {"ωB97M-V": [-47.4, -40.8, -36.4, -33.4], "PW6B95-D3(BJ)": [-47.0, -40.4, -36.2, -33.1], "PBE0-D3(BJ)": [-46.4, -40.0, -35.8, -32.8], "r²SCAN-D4": [-46.8, -40.3, -36.0, -33.0], "range": [1.0, 0.8, 0.6, 0.6]}, "ωB97M-V_log10_chance_per_collision": [-37.9, -31.3, -27.0, -23.9], "ωB97M-V_limited_at_300_°C_by": "a saddle", "ωB97M-V_tunnelling_factor_at_the_highest_saddle": [1.0, 1.0, 1.0, 1.0]}, "run_times": ["search over shapes, conformers and spins, with the learned potential OrbMol-v2, 4 runs (14 to 20 atoms): 29 to 109 s each on 4 vCPUs (AMD EPYC, Intel Xeon).", "ωB97X-D3(BJ) relaxations and vibrations, and single points in four functionals, in PySCF, 2 runs (14 to 17 atoms): 279 to 282 s each on 8 vCPUs (AMD EPYC, Intel Xeon).", "ωB97X-D3(BJ) relaxations and vibrations, and single points in four functionals, in PySCF, 2 runs (17 to 20 atoms): 697 to 846 s each on 16 vCPUs (AMD EPYC).", "search for a reaction's path, with the learned potential OrbMol-v2, 2 runs (34 atoms): 1,828 to 3,782 s each on 16 vCPUs (AMD EPYC).", "ωB97X-D3(BJ) saddle search and vibrations, and single points in four functionals, in PySCF, 4 runs (34 atoms): 2,934 to 9,927 s each on 32 vCPUs (AMD EPYC).", "ωB97X-D3(BJ) relaxation of a complex, its vibrations, and single points in four functionals, in PySCF, 2 runs (34 atoms): 5,607 to 5,985 s each on 32 vCPUs (AMD EPYC).", "CCSD(T) in a triple-zeta basis, and MP2 in that and a quadruple-zeta one, in PySCF, 2 runs (14 to 17 atoms): 504 to 1,135 s each on 16 vCPUs (AMD EPYC).", "CCSD(T) in a triple-zeta basis, and MP2 in that and a quadruple-zeta one, in PySCF, 2 runs (17 to 20 atoms): 2,468 to 6,911 s each on 32 vCPUs (AMD EPYC)."]}